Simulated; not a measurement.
{"formula": "Ni15AlSi4", "space_group": "P4/mmm", "property": "orbital make-up of the electronic states", "method": {"name": "r²SCAN, with Löwdin's projections of the states", "program": "our DFT code", "known_error": "In our tests on 61 crystals, our DFT code and VASP agreed within 0.05 eV on a centre and 1 point on a share nine times in ten, but another choice of orbitals often changes a share by 10 to 60% of itself, and typically moves a centre by 0.1 eV, or by 0.3 for an early metal's d and 0.7 for a metal's p."}, "notes": ["Our DFT code projects the states on free atoms' orbitals, made orthogonal by Löwdin's method, and our own script averages over energy, so counts and shares are approximate.", "A shell's centre is the mean energy of the middle 80% of its filled states, over all its element's atoms, and its marks are the means around their 10% and 90% points. Its count includes its share of the bonds, so a formally empty shell has one too.", "Energies are from the Fermi level, and states are counted down to −12 eV, or −17 for Al 3p and Si 3p. A shell may have gaps between its marks, so its centre is a mean and needn't be a level. Weight in a distant band can pull a mark far out, and the centre too.", "Densities of states are of both spins, and are converged to about 5%, except beside narrow peaks and in dips. Those at the Fermi level are averaged over about 0.1 eV, so beside a steep edge they take in its tail.", "The rest of the states lies in shells that aren't named, such as most elements' outer s, or in no orbital, as between the atoms. Most metals' empty p shells aren't projected on, so their neighbours' counts and shares take in part of that weight."], "caution": "The crystal's structure or ground state is in some doubt; see the notes after the results.", "structure": {"cell": {"a": 3.477, "c": 17.385}, "sites": [["Ni", "1a", 0, 0, 0], ["Ni", "2e", 0, 0.5, 0.5], ["Ni", "2g", 0, 0, 0.2028], ["Ni", "2g", 0, 0, 0.4008], ["Ni", "4i", 0, 0.5, 0.1036], ["Ni", "4i", 0, 0.5, 0.3013], ["Al", "1c", 0.5, 0.5, 0], ["Si", "2h", 0.5, 0.5, 0.2006], ["Si", "2h", 0.5, 0.5, 0.4005]], "relaxed_in": "r²SCAN", "starting_structure": "a guess, made by putting other elements into another crystal's structure, and relaxing or resizing it with learned potentials"}, "values": {"filled_shells": {"Ni 3d": {"electrons_per_atom": 8.9, "centre_eV": -2.17, "lower_mark_eV": -4.3, "upper_mark_eV": -0.7}, "Al 3p": {"electrons_per_atom": 2.4, "centre_eV": -4.4, "lower_mark_eV": -7.6, "upper_mark_eV": -1.8}, "Si 3p": {"electrons_per_atom": 3.0, "centre_eV": -5.12, "lower_mark_eV": -7.6, "upper_mark_eV": -2.3}}, "states_at_the_fermi_level_per_eV_per_atom": 0.54, "mean_states_per_eV_per_atom_in_ranges_from_the_fermi_level": {"−1.5 to 0 eV": 1.78, "−0.3 to 0 eV": 0.69, "0 to 0.3 eV": 0.38, "0 to 1.5 eV": 0.43}, "shares_at_the_fermi_level_percent": {"Ni 3d": 95, "Si 3p": 2, "the rest": 2}, "states_at_the_fermi_level_per_eV_per_atom_of_its_element": {"Ni 3d": 0.68, "Al 3p": 0.047, "Si 3p": 0.065}}, "ground_state": {"method": "r²SCAN", "program": "our DFT code", "energy_above_hull_meV_per_atom": 0, "magnetic_order": "ferromagnetic", "kind_of_order_is_decided_in_this_method": false}, "notes_on_the_results": {"notes": ["Within 1.5 eV of the Fermi level the density of states, per eV and atom and averaged over about 0.1 eV, is highest (3.00) at −1.25 eV. It stays above half of that from −1.78 to −0.73 eV, which reaches beyond those 1.5 eV. Within 1.5 eV of the Fermi level it is lowest (0.25) at +0.35 eV.", "The remaining notes are on the crystal's structure and ground state.", "The magnetic order is undecided, since the lowest states are too close to rank with confidence. DFT often gives a metal weak moments that the real one lacks, so this one's may not be real."]}, "run_times": {"this_property": ["Our DFT code, r²SCAN single point with density of states (20 atoms, 300 k-points, 1,444-point k-mesh for the density of states, spin-polarised): 1.7 min on 16 vCPUs (AMD EPYC)."]}}